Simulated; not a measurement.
{"material": "amorphous Si₈₇La₁₃ oxynitride with 27% N", "family": "silicate, aluminate and oxynitride glasses", "design": {"Al": 0, "Mg": 0, "Sr": 0, "La": 13, "Y": 0, "Sc": 0, "Ta": 0, "Ti": 0, "nitrogen": 27}, "nominal_atomic_percent": {"Si": 32.16, "La": 4.81, "O": 46.01, "N": 17.02}, "method": "One small cell of this glass, which a learned potential quenched from the melt. r²SCAN in the DFT code relaxed the atoms without spin, in a cell whose volume the potential had set, and HSE06 was run on the result. A gap lies between a cell's highest filled and lowest empty levels at Γ, so tail and defect states count. The formation energy is from the elements' crystals and O₂ and N₂ molecules, with no correction. The quench is many orders of magnitude faster than any real melt's, and the glass has no hydrogen or pores, so a deposited film may be denser or lighter. This composition may crystallise, unmix or lose nitrogen when it is really melted.", "check_against_measurements": "None of these values has been checked against measurements.", "atoms_in_the_cell": {"La": 3, "N": 13, "O": 37, "Si": 26}, "shows_crystalline_order": false, "formation_energy_ev_per_atom": -2.412, "r2scan_gap_ev": 3.847, "hse06_gap_ev": 4.993, "relaxation": {"converged": true, "steps": 7, "energy_change_ev": -0.168, "largest_force_left_ev_per_angstrom": 0.046}, "structure_from_the_learned_potential": {"cubic_cell_side_angstrom": 10.225, "positions_angstrom": {"La": [[0.917, 9.407, 8.355], [6.535, 7.526, 9.998], [5.134, 2.133, 3.916]], "N": [[2.581, 3.372, 0.053], [4.852, 4.658, 1.378], [4.308, 10.201, 2.831], [3.299, 8.829, 9.583], [7.712, 7.145, 7.917], [9.901, 5.654, 6.412], [7.619, 4.04, 0.632], [7.148, 9.553, 6.436], [6.693, 8.61, 3.75], [10.151, 4.494, 3.815], [0.101, 2.945, 1.729], [5.268, 2.851, 6.392], [1.768, 10.214, 3.842]], "O": [[0.851, 2.024, 9.348], [6.369, 5.792, 3.364], [1.348, 7.25, 7.746], [6.925, 10.119, 9.209], [1.027, 6.785, 4.172], [2.253, 4.528, 2.285], [3.668, 0.898, 5.523], [2.024, 0.888, 1.342], [2.481, 5.747, 5.928], [3.739, 6.07, 3.625], [2.781, 2.26, 7.594], [2.412, 8.477, 1.844], [8.597, 6.736, 4.3], [8.304, 1.304, 0.776], [3.133, 8.249, 4.868], [5.31, 8.212, 7.867], [0.823, 7.716, 10.216], [1.534, 4.488, 8.012], [7.357, 1.953, 7.732], [0.088, 5.704, 1.332], [2.941, 6.223, 0.368], [4.697, 0.581, 8.024], [2.979, 9.318, 7.021], [5.785, 1.975, 0.697], [5.659, 3.753, 8.969], [9.495, 5.672, 9.07], [9.105, 9.716, 4.376], [6.274, 6.97, 5.693], [10.118, 1.843, 4.637], [5.123, 7.519, 1.913], [0.995, 10.049, 6.03], [8.144, 2.773, 2.975], [7.593, 4.481, 7.299], [6.848, 0.971, 4.302], [9.215, 0.137, 7.982], [8.518, 7.49, 0.572], [6.404, 9.637, 1.288]], "Si": [[2.616, 6.735, 4.631], [2.67, 9.988, 2.423], [2.608, 9.746, 5.401], [6.453, 3.311, 7.55], [7.669, 0.371, 7.767], [2.461, 7.801, 0.36], [3.17, 4.706, 0.919], [1.286, 5.816, 7.083], [7.016, 7.003, 4.25], [9.598, 2.933, 3.619], [1.977, 3.117, 8.672], [4.971, 5.981, 2.57], [6.828, 0.715, 0.406], [1.399, 2.211, 0.688], [0.656, 4.579, 2.271], [9.937, 5.942, 4.734], [9.789, 6.636, 0.137], [7.493, 9.807, 4.743], [5.514, 9.075, 2.576], [4.165, 1.697, 6.932], [4.084, 9.277, 8.197], [6.033, 3.649, 0.347], [8.621, 5.743, 7.641], [0.291, 0.248, 4.609], [8.501, 2.851, 1.325], [6.665, 7.96, 6.92]]}}, "structure_relaxed_by_dft": {"cubic_cell_side_angstrom": 10.225, "positions_angstrom": {"La": [[0.879, 9.381, 8.341], [6.557, 7.557, 9.976], [5.091, 2.136, 3.974]], "N": [[2.557, 3.383, 0.071], [4.845, 4.671, 1.384], [4.31, 10.198, 2.821], [3.342, 8.798, 9.595], [7.744, 7.166, 7.894], [9.916, 5.642, 6.402], [7.604, 4.073, 0.658], [7.121, 9.568, 6.427], [6.703, 8.621, 3.74], [10.122, 4.496, 3.785], [0.085, 2.944, 1.74], [5.247, 2.841, 6.429], [1.768, 10.202, 3.847]], "O": [[0.846, 2.01, 9.375], [6.367, 5.811, 3.353], [1.354, 7.22, 7.744], [6.967, 10.112, 9.204], [1.032, 6.77, 4.153], [2.254, 4.468, 2.325], [3.647, 0.891, 5.552], [2.023, 0.903, 1.364], [2.486, 5.72, 5.913], [3.735, 6.085, 3.604], [2.78, 2.207, 7.649], [2.397, 8.483, 1.839], [8.603, 6.732, 4.309], [8.291, 1.336, 0.767], [3.116, 8.238, 4.885], [5.312, 8.174, 7.857], [0.833, 7.719, 10.195], [1.555, 4.47, 8.01], [7.332, 1.978, 7.793], [0.148, 5.675, 1.27], [2.931, 6.218, 0.425], [4.705, 0.54, 8.029], [2.964, 9.292, 7.034], [5.786, 1.991, 0.639], [5.647, 3.82, 8.982], [9.507, 5.658, 9.038], [9.089, 9.759, 4.417], [6.294, 6.964, 5.681], [10.163, 1.86, 4.61], [5.128, 7.539, 1.906], [0.998, 10.055, 6.039], [8.141, 2.765, 2.98], [7.569, 4.5, 7.293], [6.833, 0.99, 4.29], [9.221, 0.185, 7.888], [8.546, 7.453, 0.575], [6.419, 9.658, 1.283]], "Si": [[2.614, 6.731, 4.638], [2.668, 9.982, 2.436], [2.593, 9.736, 5.427], [6.435, 3.332, 7.568], [7.672, 0.394, 7.753], [2.467, 7.803, 0.36], [3.155, 4.701, 0.949], [1.304, 5.799, 7.083], [7.024, 7.012, 4.238], [9.626, 2.91, 3.569], [1.963, 3.098, 8.692], [4.975, 6.012, 2.561], [6.824, 0.729, 0.385], [1.395, 2.214, 0.702], [0.648, 4.586, 2.269], [9.945, 5.936, 4.731], [9.816, 6.628, 0.092], [7.471, 9.826, 4.744], [5.525, 9.082, 2.562], [4.163, 1.67, 6.967], [4.085, 9.237, 8.191], [6.036, 3.661, 0.347], [8.626, 5.747, 7.624], [0.295, 0.251, 4.623], [8.47, 2.868, 1.332], [6.665, 7.963, 6.908]]}}, "run_times": ["a learned potential's quench at 7 K/ps in LAMMPS, 4 melts to a run, 4 runs (398 to 403 atoms): 5,073 to 5,853 s each on 4 vCPUs (AMD EPYC).", "a learned potential's quench of 6 small cells in LAMMPS (81 atoms): 207 s on 4 vCPUs (AMD EPYC).", "r²SCAN relaxation, 6 runs (79 to 81 atoms): 20 to 80 s each on 16 vCPUs (AMD EPYC, Intel Xeon).", "r²SCAN single point, 6 runs (79 to 81 atoms): 5 to 21 s each on 16 vCPUs (AMD EPYC, Intel Xeon).", "HSE06 single point, 6 runs (79 to 81 atoms): 12 to 60 s each on 16 vCPUs (AMD EPYC, Intel Xeon)."]}